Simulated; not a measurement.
{"material": "Pnma Pd₃B(010) on P2₁ Te₂O₅(001)", "family": "metals on semiconductors and insulators", "design": {"substrate": "Te2O5", "film": "Pd3B", "fit": 1}, "method": "One abrupt interface between two stoichiometric slabs in vacuum, at 0 K, with the film strained to the substrate. Indices are on the axes of each space group's standard setting. Each crystal was relaxed beforehand in r²SCAN+rVV10 in VASP. The learned potential PET-MAD ranked its faces and endings, and with D3 chose the arrangement, and but for magnetic metals and some other magnets set the film's thinning and inner displacements and each slab's far face, which DFT holds as they are. r²SCAN+rVV10 in our DFT code (PAW, 480 eV, dipole correction) relaxed up to 6 Å on each side of the interface, and the same atoms of each slab alone, for up to three pairs of endings. The values are those of the pair with the highest work of separation less the cost of its two cuts, which is the potential's less what the bare slabs gain in DFT. Band edges are those of the unstrained bulk crystals in HSE06, plus any spin–orbit shift from r²SCAN in VASP, lined up by the atoms' potentials in each slab's middle, and followed to the interface along any field there.", "check_against_measurements": {"summary": "The barriers were compared with published measurements on 249 pairs, whatever face was measured and with a pair's two barriers related by its measured gap, and were 0.45 eV off for electrons and 0.53 for holes (root mean square), with the largest misses on wide gaps. Their differences between two substrates under one metal beat predicting none, though for electrons only narrowly without the gaps of over 5 eV, but those between two metals on one substrate didn't: they were 0.44 eV off against 0.38, though 70% of those measured at 0.2 eV or more had the right sign. The works were compared with those of 62 pairs, mostly from liquid drops on ceramics or glass and then raised by 28% (the median by which the solid metals' calculated surface energies exceed their liquids' measured surface tensions), and were 0.76 J/m² too high on average, most of all on nitrides, SiC and diamond, and their differences were worse than predicting none (1.04 against 0.54 J/m²). The dipole is unchecked. Where two metals' barriers were calculated to differ by 0.65 eV or more, the measured difference was typically a third of that, so a ranking of metals is the calculation's, and may not hold in real contacts. The 25 electron barriers that were calculated at 0.6 eV or less, with 1.5 eV or more for holes, were 0.5 eV too low on average. About a fifth of the library was added after this comparison: most of its magnets, ordered alloys and semimetals, every crystal of over 24 atoms, and those with Pr, Nd or a noble gas. Eleven electron barriers with those metals, seven of them Cr's, were then 0.77 eV off, or 0.43 without Cr on BN, which was 2.2 eV too low. Three more were stopped unfinished.", "properties": {"electron barrier": {"bar": "missed, with an error in a change of substrate of 0.63 eV, against a bar of 0.40 and 1.31 for predicting no change", "least_change_taken_as_resolved": "0.65 eV"}, "hole barrier": {"bar": "missed, with an error in a change of substrate of 0.80 eV, against a bar of 0.40 and 1.71 for predicting no change", "least_change_taken_as_resolved": "0.8 eV"}}, "failed": {"a barrier's change between two metals on one substrate": "an error of 0.44 eV, against a bar of 0.40 and 0.38 for predicting no change", "work of separation": "an error in a change of 1.04 J/m², against a bar of 0.45 and 0.54 for predicting no change"}}, "known_limit": "Against measurements of liquid metals on crystals with a gap, this method's works of separation did worse than predicting no change. They are those of ideal, clean faces, and can be many times the measured ones, above all on diamond, SiC and nitrides.", "warnings": ["Nothing tests how far the two crystals would react in time, or whether this interface could be grown. Other faces, endings or oxygen contents can give very different values."], "caution": "Some of these results are doubtful; see the notes after them.", "substrate": {"formula": "Te2O5", "space_group": "P2_1", "lattice_lengths_A": [5.371, 4.681, 7.903], "face": "(001)", "cells_in_the_ending": 1, "outer_planes_before_relaxing": "O, Te at 0.8 Å, O₂ at 2.1 Å, O₂ at 3.0 Å (the cut goes through a plane of O₂, and leaves it partly filled, with O)", "on_the_relaxed_bare_face": "each element's outermost atom lies at a depth of 0.0 Å for O and 0.8 Å for Te", "hse06_gap_eV": 3.33, "r2scan_rvv10_gap_without_spin_orbit_coupling_eV": 2.56, "spin_orbit_coupling_included": true, "bare_ionisation_energy_eV": 8.28, "bare_electron_affinity_eV": 4.94}, "film": {"formula": "Pd3B", "space_group": "Pnma", "lattice_lengths_A": [5.474, 7.608, 4.852], "face": "(010)", "cells_in_the_ending": 1, "outer_planes_before_relaxing": "Pd₂, Pd₂B₂ at 1.4 Å, Pd₂ at 2.7 Å", "on_the_relaxed_bare_face": "each element's outermost atom lies at a depth of 0.0 Å for Pd and 1.3 Å for B", "note": "The lattice lengths are the unstrained crystal's, and the bare levels the strained film's.", "bare_work_function_eV": 4.37}, "fit": "1 cell of Pd₃B(010) on 1 of Te₂O₅(001), with [001] along [010], in 25.1 Å² and 74 atoms; the film is strained by −1.9% and −3.5% in the plane and +3.8% along its normal", "values": {"electron_barrier_eV": 0.28, "hole_barrier_eV": 3.05, "work_of_separation_J_per_m2": 1.02, "shortest_distance_across_A": 2.25, "interface_dipole_eV": -0.86}, "standard_errors": {}, "definitions": {"electron_barrier_eV": "The substrate's conduction edge less the Fermi level.", "hole_barrier_eV": "The Fermi level less the substrate's valence edge.", "work_of_separation_J_per_m2": "The energy to part the interface into two relaxed slabs, with the film still strained.", "shortest_distance_across_A": "The shortest distance between an atom of the substrate and one of the film.", "interface_dipole_eV": "How far joining raises the film's levels against the substrate's, from where a common vacuum level puts them."}, "search": ["the learned potential PET-MAD, with D3's dispersion, relaxed 32 placings, and has a work of separation of 1.31 J/m² for this one", "Te₂O₅ ends, before relaxing and in one cell of its face, in O, Te at 0.8 Å, O₂ at 2.1 Å, O₂ at 3.0 Å (the cut goes through a plane of O₂, and leaves it partly filled, with O)", "Pd₃B ends, before relaxing and in one cell of its face, in Pd₂, Pd₂B₂ at 1.4 Å, Pd₂ at 2.7 Å"], "other_endings": [], "bonding": "shortest distance across 2.25 Å (Pd–O, the film's atom first); contacts within 1.17 times their covalent radii and 0.7 Å of both atoms' shortest: Pd–O 8.0 per nm² at 2.25–2.31 Å, Pd–Te 4.0 per nm² at 2.83 Å", "structure": {"cell_A": [[4.681, 0.0, 0.0], [0.0, 5.371, 0.0], [0.0, 0.0, 51.84]], "symbols": "O Te O O O O Te Te O O O O Te O O Te O O O O Te Te O O O O Te O O Te O O O O Te Te O O O O Te O Pd Pd Pd Pd B B Pd Pd Pd Pd Pd Pd B B Pd Pd Pd Pd Pd Pd B B Pd Pd Pd Pd Pd Pd B B Pd Pd", "substrate_atoms": 42, "positions_from_the_learned_potential_A": [[1.76, 0.84, 6.5], [0.27, 1.3, 7.39], [0.95, 2.68, 8.61], [0.42, 5.3, 8.77], [3.0, 1.24, 9.59], [3.07, 3.91, 9.62], [1.83, 2.62, 10.3], [4.15, 5.28, 10.45], [0.73, 3.98, 11.12], [0.68, 1.3, 11.14], [2.79, 2.54, 11.96], [3.33, 5.24, 12.14], [2.35, 1.25, 13.32], [3.99, 1.57, 14.15], [1.65, 2.97, 14.25], [0.01, 3.29, 15.09], [0.98, 4.67, 16.27], [0.44, 2.01, 16.45], [3.06, 3.3, 17.25], [3.05, 0.62, 17.29], [1.84, 4.66, 17.92], [4.18, 1.94, 18.11], [0.71, 0.62, 18.74], [0.72, 3.31, 18.78], [2.78, 4.59, 19.58], [3.33, 1.94, 19.77], [2.35, 3.32, 20.95], [3.99, 3.63, 21.78], [1.65, 5.04, 21.88], [0.01, 5.35, 22.72], [0.94, 1.38, 23.96], [0.44, 4.08, 24.11], [3.07, 0.05, 24.99], [2.97, 2.75, 25.0], [1.78, 1.37, 25.63], [4.18, 4.03, 25.78], [0.63, 2.67, 26.49], [0.73, 5.34, 26.52], [2.74, 1.42, 27.33], [3.3, 4.01, 27.52], [2.77, 0.07, 28.69], [4.46, 0.65, 29.23], [3.33, 0.22, 45.34], [2.53, 2.9, 45.34], [1.0, 1.01, 44.0], [0.17, 3.69, 44.0], [2.13, 4.5, 44.0], [3.73, 1.81, 44.01], [2.58, 2.95, 42.57], [3.28, 0.26, 42.58], [0.94, 4.88, 41.45], [0.24, 2.19, 41.45], [2.5, 1.43, 40.06], [3.37, 4.12, 40.06], [1.4, 3.33, 40.06], [4.46, 0.65, 40.06], [0.23, 2.17, 38.66], [0.95, 4.86, 38.66], [3.29, 0.25, 37.51], [2.58, 2.93, 37.51], [1.03, 0.99, 36.11], [0.16, 3.68, 36.11], [2.12, 4.46, 36.11], [3.75, 1.77, 36.11], [2.58, 2.92, 34.72], [3.28, 0.23, 34.71], [0.94, 4.83, 33.56], [0.23, 2.17, 33.6], [2.5, 1.4, 32.21], [3.33, 4.08, 32.15], [1.36, 3.28, 32.12], [4.43, 0.61, 32.26], [0.2, 2.12, 30.83], [0.95, 4.83, 30.78]], "relaxed_positions_A": [[1.76, 0.84, 6.5], [0.27, 1.3, 7.39], [0.95, 2.68, 8.61], [0.42, 5.3, 8.77], [3.0, 1.24, 9.59], [3.07, 3.91, 9.62], [1.83, 2.62, 10.3], [4.15, 5.28, 10.45], [0.73, 3.98, 11.12], [0.68, 1.3, 11.14], [2.79, 2.54, 11.96], [3.33, 5.24, 12.14], [2.35, 1.25, 13.32], [3.99, 1.57, 14.15], [1.65, 2.97, 14.25], [0.01, 3.29, 15.09], [0.98, 4.67, 16.27], [0.44, 2.01, 16.45], [3.06, 3.3, 17.25], [3.05, 0.62, 17.29], [1.84, 4.66, 17.92], [4.18, 1.94, 18.11], [0.71, 0.62, 18.74], [0.72, 3.31, 18.78], [2.78, 4.59, 19.58], [3.33, 1.94, 19.77], [2.35, 3.32, 20.95], [3.99, 3.63, 21.78], [1.65, 5.04, 21.88], [0.01, 5.35, 22.72], [0.95, 1.35, 23.93], [0.41, 4.06, 24.08], [3.08, 0.05, 24.97], [2.93, 2.75, 24.98], [1.78, 1.35, 25.62], [4.16, 4.01, 25.75], [0.59, 2.63, 26.43], [0.73, 5.32, 26.46], [2.7, 1.41, 27.33], [3.29, 4.02, 27.48], [2.79, 0.07, 28.69], [4.47, 0.63, 29.18], [3.33, 0.23, 45.34], [2.53, 2.92, 45.34], [1.01, 1.02, 44.0], [0.18, 3.71, 44.0], [2.13, 4.51, 44.0], [3.73, 1.83, 44.01], [2.58, 2.96, 42.57], [3.28, 0.28, 42.58], [0.95, 4.89, 41.45], [0.24, 2.21, 41.45], [2.5, 1.44, 40.06], [3.37, 4.13, 40.06], [1.41, 3.35, 40.06], [4.46, 0.66, 40.06], [0.24, 2.19, 38.66], [0.95, 4.87, 38.66], [3.29, 0.26, 37.51], [2.58, 2.95, 37.51], [1.03, 1.01, 36.11], [0.16, 3.69, 36.11], [2.12, 4.47, 36.11], [3.75, 1.79, 36.11], [2.57, 2.92, 34.72], [3.3, 0.23, 34.71], [0.96, 4.86, 33.55], [0.22, 2.19, 33.58], [2.5, 1.41, 32.21], [3.36, 4.08, 32.17], [1.38, 3.28, 32.13], [4.43, 0.61, 32.25], [0.23, 2.12, 30.82], [0.98, 4.82, 30.78]], "largest_force_eV_per_A": 0.047}, "notes_on_the_results": {"warnings": ["Te₂O₅'s bare levels, and so the dipole, are those of its partly filled plane, and may be far from a real surface's. So may the line-up, where the crystals hardly bond."]}, "run_times": ["structure search with the learned potential PET-MAD and D3 (74 atoms): 216 s on 16 vCPUs (AMD EPYC).", "r²SCAN+rVV10 potentials and edges of a bulk crystal in our DFT code (14 atoms): 13 s on 16 vCPUs (AMD EPYC).", "HSE06 band edges of a bulk crystal in our DFT code (14 atoms): 17 s on 16 vCPUs (AMD EPYC).", "r²SCAN+rVV10 relaxation of a slab in our DFT code, 3 runs (32 to 74 atoms): 38 to 202 s each on 16 vCPUs (AMD EPYC).", "r²SCAN+rVV10 single point of a slab in our DFT code, 3 runs (32 to 74 atoms): 62 to 141 s each on 16 vCPUs (AMD EPYC)."]}